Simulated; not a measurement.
{"formula": "Gd4SiCl6", "space_group": "Pbam", "property": "Bader charges", "method": {"name": "r²SCAN+rVV10, with Bader's analysis of the density", "program": "our DFT code", "known_error": "In our tests on over 100 crystals, our DFT code's and VASP's mean charges of an element differed by 0.01 e in the median, and by about 0.3 e at most, in perchlorates, where our DFT code's match a calculation with all the electrons."}, "notes": ["Sites are numbered by element in the order of the structure's list, and are given only where an element's atoms differ by 0.05 e or more.", "A Bader charge is not an oxidation state: in a salt it's usually smaller, and in an alloy it also counts how the atoms share the space.", "Our own script averages the atoms' charges, and gives any maximum of the density on a bond between two like atoms of a non-metal or metalloid to those atoms.", "Electrons between the atoms, as in an electride, count as an atom's unless the density has a maximum there.", "The remaining notes are on the crystal's structure and ground state.", "Without a U, r²SCAN+rVV10 can turn an insulating oxide or halide with moments into a metal."], "caution": "The crystal's structure or ground state is in some doubt; see the notes after the results.", "values": {"mean_charges_e": {"Gd": 1.7, "Si": -2.12, "Cl": -0.78}, "charges_of_unlike_sites_e": {"Gd1": 1.75, "Gd2": 1.65}, "mean_basin_volumes_Å3": {"Gd": 18.3, "Si": 30.9, "Cl": 32.3}}, "structure": {"cell": {"a": 12.684, "b": 13.455, "c": 3.986}, "sites": [["Gd", "4g", 0.1158, 0.1697, 0], ["Gd", "4h", 0.1288, 0.9218, 0.5], ["Si", "2a", 0, 0, 0], ["Cl", "4g", 0.2341, 0.3467, 0], ["Cl", "4h", -0.0053, 0.2562, 0.5], ["Cl", "4h", 0.2497, 0.1016, 0.5]], "relaxed_in": "r²SCAN+rVV10", "starting_structure": "a guess, made by putting other elements into another crystal's structure, and relaxing or resizing it with learned potentials"}, "ground_state": {"method": "r²SCAN+rVV10", "program": "our DFT code", "energy_above_hull_meV_per_atom": 12, "magnetic_order": "antiferromagnetic"}, "notes_on_the_results": {"notes": ["The basins leave out 12% of the cell, where the density is under 0.001 electrons per bohr³.", "The remaining notes are on the crystal's structure and ground state.", "In its magnetic order, a distortion shifts atoms by up to 0.02 Å, which is averaged out in the structure that is given.", "r²SCAN+rVV10 can choose the wrong magnetic order in a metal."]}, "run_times": {"this_property": ["Our DFT code, r²SCAN+rVV10 single point with Bader charges (44 atoms, 72 k-points, spin-polarised): 8.7 min on 16 vCPUs (Intel Xeon)."]}}